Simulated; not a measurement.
{"step": "RuO(OH)* → RuO* + OH*", "face": "RuAl(100)", "method": "r²SCAN+rVV10 single points in two plane-wave PAW programs, our DFT code and VASP 6.6.1 (at 600 eV, mostly on its GW or hard potentials, with real-space projectors and from a rough start in RPBE), on a saddle and the minima on its two sides, as rev-vdW-DF2 made them from a learned potential's path. They share the slab of 84 atoms, the k-mesh and the smearing. Both values are without spin, so that they can be compared. rev-vdW-DF2 found no moment at the saddle, though r²SCAN may have a lower, magnetic state. The minima needn't be the lowest states of the reactants and products, and a star marks what is adsorbed. This tests the programs, and says nothing of the functional's own error.", "bonded": {"before": "Ru to 4 Al and 1 Ru; O to 1 Al; O to 2 Al", "top": "Ru to 4 Al and 1 Ru; O to 2 Al (×2)", "after": "Ru to 4 Al and 1 Ru; O to 1 Al; O to 2 Al"}, "top_above_the_minimum_before_it_eV": {"our DFT code": 0.209, "VASP": 0.21, "difference": "0.001 eV, 0.5% of their mean size"}, "top_above_the_minimum_after_it_eV": {"our DFT code": 0.341, "VASP": 0.348, "difference": "0.007 eV, 2.0% of their mean size"}, "run_times": ["r²SCAN+rVV10 single point on a slab in our DFT code, with a search for lower electronic states, 3 runs (88 atoms): 142 to 184 s each on 16 vCPUs (AMD EPYC)."]}